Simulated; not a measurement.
{"formula": "BaLaSn2", "space_group": "Cmcm", "property": "orbital make-up of the electronic states", "method": {"name": "r²SCAN, with Löwdin's projections of the states", "program": "our DFT code", "known_error": "In our tests on 61 crystals, our DFT code and VASP agreed within 0.05 eV on a centre and 1 point on a share nine times in ten, but another choice of orbitals often changes a share by 10 to 60% of itself, and typically moves a centre by 0.1 eV, or by 0.3 for an early metal's d and 0.7 for a metal's p."}, "notes": ["Our DFT code projects the states on free atoms' orbitals, made orthogonal by Löwdin's method, and our own script averages over energy, so counts and shares are approximate.", "A shell's centre is the mean energy of the middle 80% of its filled states, over all its element's atoms, and its marks are the means around their 10% and 90% points. Its count includes its share of the bonds, so a formally empty shell has one too.", "Energies are from the Fermi level, and states are counted down to −12 eV, or −17 for Ba 5p, La 5d, Sn 5s and Sn 5p. A shell may have gaps between its marks, so its centre is a mean and needn't be a level. Weight in a distant band can pull a mark far out, and the centre too.", "Densities of states are of both spins, and are converged to about 5%, except beside narrow peaks and in dips. Those at the Fermi level are averaged over about 0.1 eV, so beside a steep edge they take in its tail.", "The rest of the states lies in shells that aren't named, such as most elements' outer s, or in no orbital, as between the atoms. Most metals' empty p shells aren't projected on, so their neighbours' counts and shares take in part of that weight.", "The empty d shell of Ba is projected on for the shares, and not for the counts.", "The d shells of Ba and La are wide enough to take in part of the neighbours' states, so their weight in the filled states and at the Fermi level can be too high.", "The f shell of La is empty in the free atom, so its count is mixed in from other states, and its weight in the filled states and at the Fermi level depends much on the projection.", "These states are calculated without spin–orbit coupling, which would split Ba 5p and Sn 5p."], "caution": "The crystal's structure or ground state is in some doubt; see the notes after the results.", "structure": {"cell": {"a": 4.938, "b": 15.973, "c": 7.344}, "sites": [["Ba", "4c", 0, 0.2255, 0.25], ["La", "4c", 0, 0.9593, 0.25], ["Sn", "8f", 0, 0.4102, 0.5499]], "relaxed_in": "r²SCAN", "starting_structure": "a guess, made by putting other elements into another crystal's structure, and relaxing or resizing it with learned potentials"}, "values": {"filled_shells": {"Ba 5p": {"electrons_per_atom": 6.0, "centre_eV": -14.2, "lower_mark_eV": -14.3, "upper_mark_eV": -14.1}, "La 5d": {"electrons_per_atom": 2.2, "centre_eV": -1.87, "lower_mark_eV": -6.5, "upper_mark_eV": -0.3}, "La 4f": {"electrons_per_atom": 0.1, "centre_eV": -1.48, "lower_mark_eV": -4.4, "upper_mark_eV": -0.3}, "Sn 5s": {"electrons_per_atom": 1.5, "centre_eV": -7.34, "lower_mark_eV": -9.1, "upper_mark_eV": -4.3}, "Sn 5p": {"electrons_per_atom": 3.1, "centre_eV": -2.18, "lower_mark_eV": -5.3, "upper_mark_eV": -1.1}}, "states_at_the_fermi_level_per_eV_per_atom": 0.48, "mean_states_per_eV_per_atom_in_ranges_from_the_fermi_level": {"−1.5 to 0 eV": 0.5, "−0.3 to 0 eV": 0.41, "0 to 0.3 eV": 0.9, "0 to 1.5 eV": 1.04}, "shares_at_the_fermi_level_percent": {"La 5d": 32, "Ba 5d": 30, "Sn 5p": 24, "La 4f": 5, "Sn 5s": 2, "the rest": 8}, "states_at_the_fermi_level_per_eV_per_atom_of_its_element": {"Ba 5d": 0.57, "La 5d": 0.61, "La 4f": 0.093, "Sn 5s": 0.016, "Sn 5p": 0.23}}, "ground_state": {"method": "r²SCAN", "program": "our DFT code", "energy_above_hull_meV_per_atom": 33, "magnetic_order": "antiferromagnetic"}, "notes_on_the_results": {"notes": ["Within 1.5 eV of the Fermi level the density of states, per eV and atom and averaged over about 0.1 eV, is highest (3.21) at the upper end of that range. Within 1.5 eV of the Fermi level it is lowest (0.30) at −0.90 eV.", "The remaining notes are on the crystal's structure and ground state.", "Only some starts reach its moments, and DFT often gives such a metal moments that the real one lacks, so this one's may not be real."]}, "run_times": {"this_property": ["Our DFT code, r²SCAN single point with density of states, 4 runs (16 atoms, 100 k-points, 567-point k-mesh for the density of states, spin-polarised): 3.5 to 5.9 min each on 16 vCPUs (AMD EPYC), summing to 18 min.", "Of these, the runs added for the analysis of the shells (methods run: r²SCAN) used 2.5 vCPU-hours.", "Of these, the runs added for the analysis of the Fermi level (methods run: r²SCAN) used 2.3 vCPU-hours.", "A calculation may also rest on runs that weren't added for it."]}}